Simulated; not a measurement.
{"formula": "ZrP2S8", "space_group": "P-4n2", "property": "band gap", "method": {"name": "HSE06, without phonons or spin–orbit coupling, but for the values that name the coupling", "program": "dft", "known_error": "In our tests on 150 semiconductors to which it gave 1 to 4 eV, HSE06 missed the measured gap by 0.3 eV on average, and was up to about 1 eV too narrow in ionic ones."}, "values": {"band_gap_eV": 2.25, "gap_type": "direct", "valence_top_at": "Γ", "conduction_bottom_at": "Γ", "least_direct_gap_eV": 2.25, "band_gap_with_spin_orbit_eV": 2.25}, "structure": {"cell": {"a": 12.437, "c": 7.184}, "sites": [["Zr", "4f", 0.0958, 0.4042, 0.25], ["P", "8i", 0.0743, 0.168, 0.0764], ["S", "8i", 0.0055, 0.7834, 0.3007], ["S", "8i", 0.0197, 0.8572, 0.8359], ["S", "8i", 0.0567, 0.5606, 0.4906], ["S", "8i", 0.1848, 0.2746, -0.0044]], "relaxed_in": "r²SCAN+rVV10", "starting_structure": "a guess, made by putting other elements into another crystal's structure, and relaxing or resizing it with learned potentials"}, "ground_state": {"method": "r²SCAN+rVV10", "program": "dft", "energy_above_hull_meV_per_atom": 3, "band_gap_eV": 1.6, "magnetic_order": "none"}, "notes_on_the_results": {"notes": ["Spin–orbit coupling doesn't change the gap in r²SCAN on this structure, and so is taken not to change HSE06's."]}, "run_times": {"this_property": ["HSE06 single point with band energies (44 atoms, 4 k-points, bands at 4 k-points): 38 s on 32 vCPUs (AMD EPYC).", "r²SCAN single point (44 atoms, 8 k-points): 20 s on 4 vCPUs (AMD EPYC).", "r²SCAN single point (44 atoms, 54 k-points): 17 s on 16 vCPUs (AMD EPYC).", "r²SCAN single point with band energies, 2 runs (44 atoms, 8 k-points): 11 s (bands at 3 k-points) and 30 s (bands at 30 k-points) on 16 vCPUs (AMD EPYC).", "r²SCAN+SOC single point with band energies (44 atoms, 8 k-points, with a search for the band edges over many further k-points): 4.8 min on 16 vCPUs (AMD EPYC).", "Together these used 1.9 vCPU-hours.", "Of these, the runs added for a study of the band edges with spin–orbit coupling (methods run: r²SCAN, r²SCAN+SOC) used 94 vCPU-minutes.", "A calculation may also rest on runs that weren't added for it."]}}